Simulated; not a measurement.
{"formula": "Rb6MnP4", "space_group": "P6_3mc", "property": "magnetic ground state among collinear orders", "method": {"name": "r²SCAN+rVV10", "program": "dft", "known_error": "On metals of V to Ni other than oxides and halides in our tests, it told rightly whether a magnet has a net moment or is an antiferromagnet in 82 of 96, made strong magnets' net moments 14% too large on average, and gave moments to 13 of 22 that have no magnetic order. Its competing phases and elements may have used any of our builds. Put on one zero, their energies agreed within 0.13 meV per atom in nine of ten, but about one magnetic run in fifty ended in another state."}, "notes": ["The moments are spins alone, and a site's is that within a sphere whose radius is about 0.4 of its atom's shortest bond.", "A label such as P1 counts that element's sites, in the structure's order.", "The polarisation is averaged over about 0.1 eV.", "r²SCAN+rVV10 can give a metal moments that are too large, or that the real one lacks, and can choose the wrong order."], "caution": "Some of these results are doubtful; see the notes after them.", "structure": {"cell": {"a": 10.183, "c": 8.26}, "sites": [["Rb", "6c", 0.1436, 0.8564, 0], ["Rb", "6c", 0.4661, 0.5339, 0.3116], ["Mn", "2b", "1/3", "2/3", 0.7066], ["P", "2b", "1/3", "2/3", 0.9748], ["P", "6c", 0.2127, 0.7873, 0.6205]], "relaxed_in": "r²SCAN+rVV10", "starting_structure": "a guess, made by putting other elements into a known structure and scaling its cell"}, "values": {"magnetic_order": "ferromagnetic", "kind_of_order_is_decided_in_this_method": true, "net_moment_μB_per_formula_unit": 1.0, "magnetisation_T": 0.031, "site_moments_μB": {"Mn": 2.2, "P1": -0.15, "P2": -0.17}, "spin_polarisation_at_fermi_level_percent": 100, "whole_band_gap_of_the_insulating_spin_eV": 0.91, "list_of_orders": [{"order": "parallel spins", "energy_meV_per_magnetic_atom": 0}, {"order": "spins opposed in 1/3 of the Mn–Mn pairs at 7.18 Å", "energy_meV_per_magnetic_atom": 26}, {"order": "spins opposed in 2/3 of the Mn–Mn pairs at 7.18 Å", "energy_meV_per_magnetic_atom": 41}, {"order": "spins opposed in all of the Mn–Mn pairs at 7.18 Å", "energy_meV_per_magnetic_atom": 46}]}, "ground_state": {"method": "r²SCAN+rVV10", "program": "dft", "energy_above_hull_meV_per_atom": 132}, "notes_on_the_results": {"notes": ["By their coarse meshes of k-points, the list's energies can be several meV off.", "This is the lowest state found from nine collinear starts. The list's distances and energies, per Mn, are from rougher runs with fewer k-points, on the structure relaxed from parallel spins. With the full k-points, and relaxed only where that promised a gain, the best other state lies 26 meV per Mn higher. The list leaves out further states, from +49 up.", "It is a half-metal, with its gap in the minority spin."]}}